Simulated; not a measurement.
{"series": "Light impurities in IrAl, at Al vacancies", "what_changes": "the guest", "about": "These values are gathered from the members' own records, and the series may have further members that aren't given here. A pair of members is compared in the methods that have both. The methods disagree on it if two put it in opposite orders, each by more than any stated margin, and it's otherwise too close to tell if one is within that margin. Signs are counted likewise. A percentage is null where the mean size is within the margin. Agreement between methods doesn't show that they're right.", "quantities": [{"quantity": "the static solution energy from the guest's element, with the removed atom going to its own pure element, in eV", "methods_and_checks": ["Calculated in VASP, in an ideal crystal, at r²SCAN's structures, which began from learned potentials' searches. The other methods are single points. We found no sound measurement for this sort of guest and host, so these values are unchecked."], "members": [{"member": "H", "note": "The guest's element is taken as H₂ gas. Its own record lists a doubt.", "r²SCAN": 2.12, "r²SCAN+rVV10": 2.15, "PBEsol": 2.0, "RPBE": 2.05}, {"member": "He", "note": "The guest's element is taken as He gas. Its own record lists a doubt.", "r²SCAN": 3.06, "r²SCAN+rVV10": 3.09, "PBEsol": 3.1, "RPBE": 3.01}, {"member": "N", "note": "The guest's element is taken as N₂ gas. Its own record lists a doubt.", "r²SCAN": 4.59, "r²SCAN+rVV10": 4.59, "PBEsol": 4.4, "RPBE": 4.51}, {"member": "O", "note": "The guest's element is taken as O₂ gas. That vacancy isn't a plain one: with the guest a host atom takes another element's site. Its own record lists a doubt.", "r²SCAN": 1.96, "r²SCAN+rVV10": 1.9, "PBEsol": 1.65, "RPBE": 1.91}, {"member": "F", "note": "The guest's element is taken as F₂ gas. Its own record lists a doubt.", "r²SCAN": 1.47, "r²SCAN+rVV10": 1.41, "PBEsol": 1.46, "RPBE": 1.52}, {"member": "P", "note": "The guest's element is taken as P₂ gas, which is not its standard state. Its own record lists a doubt.", "r²SCAN": 3.0, "r²SCAN+rVV10": 2.8, "PBEsol": 2.01, "RPBE": 2.62}, {"member": "S", "note": "The guest's element is taken as S₂ gas, which is not its standard state. Its own record lists a doubt.", "r²SCAN": 4.41, "r²SCAN+rVV10": 4.23, "PBEsol": 3.47, "RPBE": 3.95}, {"member": "Cl", "note": "The guest's element is taken as Cl₂ gas. Its own record lists a doubt.", "r²SCAN": 5.93, "r²SCAN+rVV10": 5.76, "PBEsol": 5.08, "RPBE": 5.4}, {"member": "Ar", "note": "The guest's element is taken as Ar gas. Its own record lists a doubt.", "r²SCAN": 8.98, "r²SCAN+rVV10": 8.83, "PBEsol": 8.22, "RPBE": 8.58}, {"member": "Br", "note": "The guest's element is taken as Br₂ gas, which is not its standard state. Its own record lists a doubt.", "r²SCAN": 7.13, "r²SCAN+rVV10": 6.94, "PBEsol": 5.96, "RPBE": 6.38}, {"member": "I", "note": "The guest's element is taken as I₂ gas, which is not its standard state. Its own record lists a doubt.", "r²SCAN": 8.71, "r²SCAN+rVV10": 8.47, "PBEsol": 7.24, "RPBE": 7.72}], "agreement": {"margin": 0.03, "all methods": {"on_each_member's_sign": {"agree": 11, "disagree": 0}, "on_each_pair's_order": {"agree": 54, "disagree": 0, "too_close_to_tell": 1}}, "r²SCAN+rVV10 against r²SCAN": {"on_each_member's_sign": {"agree": 11, "disagree": 0}, "on_each_pair's_order": {"agree": 55, "disagree": 0}, "mean_difference": -0.108, "mean_absolute_difference_as_percent_of_the_mean_size": 2.6, "mean_absolute_difference_in_changes_between_members_as_percent_of_their_mean_size": 3.7}, "PBEsol against r²SCAN": {"on_each_member's_sign": {"agree": 11, "disagree": 0}, "on_each_pair's_order": {"agree": 54, "disagree": 0, "too_close_to_tell": 1}, "mean_difference": -0.615, "mean_absolute_difference_as_percent_of_the_mean_size": 13.3, "mean_absolute_difference_in_changes_between_members_as_percent_of_their_mean_size": 19.4}, "RPBE against r²SCAN": {"on_each_member's_sign": {"agree": 11, "disagree": 0}, "on_each_pair's_order": {"agree": 55, "disagree": 0}, "mean_difference": -0.337, "mean_absolute_difference_as_percent_of_the_mean_size": 7.4, "mean_absolute_difference_in_changes_between_members_as_percent_of_their_mean_size": 12.1}}}, {"quantity": "the static binding energy of an interstitial guest to the vacancy, positive where they attract, in eV", "methods_and_checks": ["Calculated in VASP, in an ideal crystal, at r²SCAN's structures, which began from learned potentials' searches. The other methods are single points. We found no sound measurement for this sort of guest and host, so these values are unchecked."], "members": [{"member": "H", "note": "Its own record lists a doubt.", "r²SCAN+rVV10": 1.04, "PBEsol": 0.97, "RPBE": 0.84}, {"member": "He", "note": "Its own record lists a doubt.", "r²SCAN": 4.27, "r²SCAN+rVV10": 4.33, "PBEsol": 4.13, "RPBE": 4.0}, {"member": "N", "note": "Its own record lists a doubt.", "r²SCAN": 0.18, "r²SCAN+rVV10": 0.16, "PBEsol": 0.1, "RPBE": 0.1}, {"member": "O", "note": "That vacancy isn't a plain one: with the guest a host atom takes another element's site. Its own record lists a doubt.", "r²SCAN+rVV10": 0.59, "PBEsol": 0.76}, {"member": "F", "note": "Its own record lists a doubt.", "r²SCAN": 1.91, "r²SCAN+rVV10": 2.0, "PBEsol": 2.08, "RPBE": 1.83}, {"member": "P", "note": "Its own record lists a doubt.", "r²SCAN": 4.43, "r²SCAN+rVV10": 4.61, "PBEsol": 4.81, "RPBE": 4.0}, {"member": "S", "note": "Its own record lists a doubt.", "r²SCAN": 3.3, "r²SCAN+rVV10": 3.43, "PBEsol": 3.57, "RPBE": 3.01}, {"member": "Cl", "note": "Its own record lists a doubt.", "r²SCAN": 4.02, "r²SCAN+rVV10": 4.15, "PBEsol": 4.28, "RPBE": 3.84}, {"member": "Ar", "note": "Its own record lists a doubt.", "r²SCAN": 7.52, "r²SCAN+rVV10": 7.64, "PBEsol": 7.36, "RPBE": 7.01}, {"member": "Br", "note": "Its own record lists a doubt.", "r²SCAN": 5.4, "r²SCAN+rVV10": 5.56, "PBEsol": 5.71, "RPBE": 5.09}, {"member": "I", "note": "Its own record lists a doubt.", "r²SCAN+rVV10": 7.28, "PBEsol": 7.4, "RPBE": 6.52}]}]}